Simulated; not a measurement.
{"series": "Clusters of 5 Ti atoms", "what_changes": "the substrate", "about": "These values are gathered from the members' own records, and the series may have further members that aren't given here. A pair of members is compared in the methods that have both. The methods disagree on it if two put it in opposite orders, each by more than any stated margin, and it's otherwise too close to tell if one is within that margin. Signs are counted likewise. A percentage is null where the mean size is within the margin. Agreement between methods doesn't show that they're right.", "quantities": [{"quantity": "heaped less flat, for the whole cluster (positive if flat is lower), in eV", "methods_and_checks": ["Slab DFT in our DFT code, on the lowest flat and heaped clusters that a search with learned potentials and DFT found. Each semilocal method relaxed those, and any hybrid's or VASP's values are single points. A positive binding is a gain. One that breaks or much stretches a bond of the slab counts as reacted, and is used only where no other was found, or where most clusters react. A cluster is heaped if an atom sits on top of others, or stands over 1.2 Å above one and clearly further from the slab, so an upright one counts. Any other is called flat, and can be tilted, puckered or even three-dimensional. Either may be a saddle. This method missed our own marks against measurements. In r²SCAN+rVV10, dimers' binding on metals had a median error of 47% (0.09 eV; always guessing the measured median gives 34%), too strong in 6 of 14, with the right sign in 10 of 11 changes over 0.1 eV. Lone atoms' binding, nearly all on metals, had a median error of 26% (0.53 eV; always guessing the measured median gives 15%), too strong in 21 of 26, with the right sign in 48 of 62 changes over 0.1 eV. Whether the flat cluster of six is the lower gave the observed wetting in 50 of 59 pairs, and wrongly said 'wets' in 9 and 'does not wet' in 0, while guessing that metals alone are wetted gets 50. No nitride, silica or passivated face was among these. The search can miss a form's lowest cluster, and the slab, its mesh or a sheet's cell can be too small. A search of twice the effort from another seed, on 25 random pairs whose surface mostly stays intact, ended over 0.1 eV lower for 8 of 129 structures and as much higher for 1 (by at most 1.2 eV, or 11% of that one's binding against free atoms). It found 6 forms that the first hadn't, and missed 3. With a denser mesh (and a metal one layer thicker) or a wider sheet, the binding per atom of 12 clusters of four against free atoms moved by at most 0.09 eV (2%). Heaped less flat moved by at most 0.11 eV (10% of its mean size), but for one case whose new search missed the lowest heap, by 2.0 eV."], "members": [{"member": "Ag(111)", "r²SCAN+rVV10": -0.32, "RPBE": -0.51, "PBEsol": -0.2}, {"member": "Al(111)", "note": "A reacted structure lies 2.6 eV lower in r²SCAN+rVV10. Its own record lists doubts.", "r²SCAN+rVV10": 0.45, "RPBE": 0.46, "PBEsol": 0.58}, {"member": "Cu(100)", "r²SCAN+rVV10": 0.4, "RPBE": -0.03, "PBEsol": 0.19}, {"member": "Cu(111)", "r²SCAN+rVV10": 0.34, "RPBE": 0.09, "PBEsol": 0.39}, {"member": "Ir(111)", "r²SCAN+rVV10": 2.56, "RPBE": 2.17, "PBEsol": 2.44}, {"member": "Mo(110)", "r²SCAN+rVV10": 1.76, "PBEsol": 1.72}, {"member": "Pt(111)", "note": "Its own record lists doubts.", "r²SCAN+rVV10": 1.87, "RPBE": 1.57, "PBEsol": 1.91}, {"member": "Rh(111)", "note": "Its own record lists doubts.", "PBEsol": 2.8, "r²SCAN+rVV10": 2.63, "RPBE": 2.39}, {"member": "Ru(0001)", "note": "Its own record lists doubts.", "r²SCAN+rVV10": 3.44, "RPBE": 3.21, "PBEsol": 3.69}, {"member": "Ta(110)", "r²SCAN+rVV10": 1.6, "RPBE": 1.43, "PBEsol": 1.53}, {"member": "Ti(0001)", "note": "Its own record lists doubts.", "PBEsol": 1.63, "r²SCAN+rVV10": 1.3, "RPBE": 1.31}, {"member": "TiN(111), with a full layer of O in the places of the next N", "note": "A reacted structure lies 1.3 eV lower in r²SCAN+rVV10. Its own record lists doubts.", "r²SCAN+rVV10": 0.61, "PBEsol": 0.8}, {"member": "W(110)", "r²SCAN+rVV10": 2.11, "RPBE": 1.92, "PBEsol": 1.97}, {"member": "a free monolayer of MoS₂, with one top S in 16 missing", "note": "Its flat form's atoms differ in height by 1.3 Å, so that form isn't a level layer. A reacted structure lies 4.5 eV lower in r²SCAN+rVV10. Its own record lists doubts.", "r²SCAN+rVV10": 0.58, "PBEsol": 1.05, "rev-vdW-DF2": 0.86}, {"member": "bare CoSi₂(111), ending in a Si–Co–Si trilayer", "note": "Its flat form's atoms differ in height by 1.7 Å, so that form isn't a level layer. Its own record lists doubts.", "r²SCAN+rVV10": 2.84, "RPBE": 2.55}, {"member": "bare GaN(10-10)", "note": "A reacted structure lies 2.9 eV lower in r²SCAN+rVV10. Its own record lists doubts.", "r²SCAN+rVV10": 0.48, "PBEsol": 0.07, "rev-vdW-DF2": 0.26}, {"member": "bare MgO(100)", "r²SCAN+rVV10": -0.96, "PBEsol": -1.32, "rev-vdW-DF2": -1.26}, {"member": "bare RuAl(110)", "note": "Its own record lists doubts.", "PBEsol": 2.96, "r²SCAN+rVV10": 3.04, "RPBE": 2.35}, {"member": "bare Si(100), with buckled dimers (p(2×2))", "note": "Its flat form's atoms differ in height by 1.9 Å, so that form isn't a level layer. A reacted structure lies 0.6 eV lower in r²SCAN+rVV10. Its own record lists doubts.", "r²SCAN+rVV10": 0.87, "PBEsol": 0.93, "rev-vdW-DF2": 0.85}, {"member": "bare TaC(100)", "r²SCAN+rVV10": 0.49, "RPBE": 0.13, "PBEsol": 0.03}, {"member": "bare TiC(100)", "note": "A reacted structure lies 0.3 eV lower in r²SCAN+rVV10. Its own record lists doubts.", "r²SCAN+rVV10": 0.7, "RPBE": 0.81, "PBEsol": 0.78}, {"member": "bare TiN(100)", "note": "Its own record lists doubts.", "r²SCAN+rVV10": 0.33, "RPBE": 0.13, "PBEsol": 0.14}, {"member": "bare TiN(111), ending in Ti", "note": "Its own record lists doubts.", "PBEsol": 1.35}, {"member": "bare ZrN(100)", "note": "Its own record lists doubts.", "r²SCAN+rVV10": 0.25, "RPBE": -0.11, "PBEsol": -0.14}, {"member": "bare cubic TaN(100), distorted", "note": "A reacted structure lies 1.3 eV lower in PBEsol. In RPBE and r²SCAN+rVV10 its lone adatom is another, from a wider search. Its own record lists doubts.", "PBEsol": 0.31, "r²SCAN+rVV10": 0.5}, {"member": "bare monoclinic HfO₂(-111)", "note": "Its flat form's atoms differ in height by 1.1 Å, so that form isn't a level layer. In PBEsol its lone adatom is another, from a wider search. Its own record lists doubts.", "r²SCAN+rVV10": 0.06, "PBEsol": -0.21, "rev-vdW-DF2": -0.17}, {"member": "bare rutile TiO₂(110)", "note": "A reacted structure lies 1.7 eV lower in r²SCAN+rVV10. Its own record lists doubts.", "r²SCAN+rVV10": -0.71}, {"member": "bare tetragonal W₂N(001), of the β-Mo₂N type", "note": "A reacted structure lies 0.7 eV lower in PBEsol. Its own record lists doubts.", "PBEsol": 0.86, "r²SCAN+rVV10": 1.16, "RPBE": 0.84}, {"member": "bare β-Mo₂N(001)", "note": "A reacted structure lies 1.7 eV lower in PBEsol. In r²SCAN+rVV10 and RPBE its lone adatom is another, from a wider search. Its own record lists doubts.", "PBEsol": 0.68, "r²SCAN+rVV10": 0.68, "RPBE": 0.52}, {"member": "bare θ-TaN(0001), ending in Ta", "note": "Its own record lists doubts.", "PBEsol": 1.8}, {"member": "graphene", "note": "Its own record lists doubts.", "r²SCAN+rVV10": -0.92, "PBEsol": -0.6, "rev-vdW-DF2": -0.67}, {"member": "monolayer 1T-HfS₂", "r²SCAN+rVV10": 0.19, "PBEsol": 0.54, "rev-vdW-DF2": 0.1}, {"member": "monolayer MoSe₂", "note": "A reacted structure lies 3.9 eV lower in r²SCAN+rVV10. Its own record lists doubts.", "r²SCAN+rVV10": -0.41, "PBEsol": 0.0, "rev-vdW-DF2": -0.24}, {"member": "monolayer MoS₂", "note": "A reacted structure lies 4.2 eV lower in r²SCAN+rVV10. In PBEsol and rev-vdW-DF2 its lone adatom is another, from a wider search. Its own record lists doubts.", "r²SCAN+rVV10": 0.34, "PBEsol": 0.76, "rev-vdW-DF2": 0.5}, {"member": "monolayer MoTe₂", "note": "Its flat form's atoms differ in height by 1.1 Å, so that form isn't a level layer. Its own record lists doubts.", "r²SCAN+rVV10": -1.13, "PBEsol": -1.21, "rev-vdW-DF2": -1.22}, {"member": "monolayer WSe₂", "note": "A reacted structure lies 2.7 eV lower in r²SCAN+rVV10. Its own record lists doubts.", "r²SCAN+rVV10": -0.89, "PBEsol": -0.56, "rev-vdW-DF2": -0.85}, {"member": "monolayer WS₂", "note": "A reacted structure lies 1.8 eV lower in r²SCAN+rVV10. Its own record lists doubts.", "r²SCAN+rVV10": -0.05, "PBEsol": 0.37, "rev-vdW-DF2": 0.11}, {"member": "monolayer h-BN", "r²SCAN+rVV10": -0.45, "PBEsol": 0.1, "rev-vdW-DF2": 0.0}, {"member": "α-cristobalite SiO₂(101) with 4.9 F per nm²", "note": "Its flat form's atoms differ in height by 0.9 Å, so that form isn't a level layer. A reacted structure lies 3.4 eV lower in r²SCAN+rVV10. Its own record lists doubts.", "r²SCAN+rVV10": -1.53}, {"member": "α-cristobalite SiO₂(101) with 4.9 single silanols per nm²", "note": "Its flat form's atoms differ in height by 1.7 Å, so that form isn't a level layer. A reacted structure lies 8.6 eV lower in r²SCAN+rVV10. Its own record lists doubts.", "r²SCAN+rVV10": -0.68}]}, {"quantity": "binding per atom, against lone adatoms, in eV"}, {"quantity": "energy per atom over the bulk metal, in eV"}]}